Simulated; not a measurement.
{"formula": "As2Se", "space_group": "P-3m1", "property": "plasma frequency and Fermi velocity", "method": {"name": "r²SCAN+rVV10", "program": "The DFT code and BoltzTraP2 26.3.1", "known_error": "In our tests on 28 metals, its plasma frequencies missed the measured ones by 13% in the median and were mostly too high, most of all in the magnets Fe and FeSn, at 1.7 and 2.6 times the measured."}, "notes": ["BoltzTraP2 interpolated the bands from 6667 irreducible k-points. The sums over the Fermi surface are at 300 K, without spin–orbit coupling. The plasma frequency is Drude's, unscreened. All electrons are taken to have one mean free path λ, which isn't calculated. Correlations that make electrons heavier are left out."], "caution": "Some of these results are doubtful; see the notes after them.", "values": {"plasma_frequency_eV": 1.16, "rms_fermi_velocity_1e5_m_per_s": 4.18, "resistivity_times_mean_free_path_1e-16_ohm_m2": 162, "lowest_plasma_frequency_eV": 1.05, "highest_plasma_frequency_eV": 1.2, "resistivity_times_mean_free_path_along_best_axis_1e-16_ohm_m2": 156, "resistivity_times_mean_free_path_along_worst_axis_1e-16_ohm_m2": 177}, "structure": {"cell": {"a": 3.748, "c": 16.907}, "sites": [["As", "2c", 0, 0, 0.3549], ["As", "2d", "1/3", "2/3", 0.1035], ["As", "2d", "1/3", "2/3", 0.4316], ["Se", "1a", 0, 0, 0], ["Se", "2d", "1/3", "2/3", 0.8101]], "relaxed_in": "r²SCAN+rVV10", "starting_structure": "a guess, made by putting other elements into a structure that a learned potential had relaxed, and scaling its cell"}, "ground_state": {"method": "r²SCAN+rVV10", "program": "dft", "energy_above_hull_meV_per_atom": 27, "magnetic_order": "none"}, "notes_on_the_results": {"notes": ["The plasma frequency is 1.20 eV in the ab plane and 1.05 along c, with a root mean square of 1.16.", "The resistivity times λ is 156 × 10⁻¹⁶ Ω m² in the ab plane and 177 along c, with a harmonic mean of 162.", "In this method it has few carriers, whose number rests on a slight overlap of the bands, so these figures are only rough.", "The remaining notes are on the crystal's structure and ground state.", "The ground state's bands, in r²SCAN+rVV10, touch or overlap only slightly, and that functional can close a real gap."]}, "run_times": {"this_property": ["r²SCAN+rVV10 single point with band energies, 13 runs (9 atoms, 324 k-points): from 7 s (bands at 49 k-points) to 48 s (bands at 2,222 k-points) on 16 vCPUs, summing to 5.0 min.", "BoltzTraP2, band interpolation and Boltzmann transport, 5 runs (9 atoms, 4 bands): from 3 s (49 irreducible k-points) to 24 s (2,148 irreducible k-points) on 4 vCPUs (AMD EPYC), summing to 39 s.", "BoltzTraP2, band interpolation and Boltzmann transport (9 atoms, 4 bands, 6,667 irreducible k-points): 3.2 min on 32 vCPUs (AMD EPYC).", "Together these used 3.1 vCPU-hours."]}}